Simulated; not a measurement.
{"property": "formation energy and charge levels of a defect in a 2D semiconductor or insulator", "host": "monolayer HfS₂ (1T)", "formula": "HfS2", "defect": "an interstitial of Cu inside the layer", "symbol": "Cu_i", "series": ["Interstitials in monolayer HfS₂, with what is put in changing", "Monolayers with Cu as an interstitial, with the host changing"], "method": "Plane-wave PAW DFT, on a free-standing monolayer that repeats only in its plane, with no symmetry and no vibrations. r²SCAN+rVV10 made 8 rough relaxations in a cell of 36 sites at one k-point, from different sites, and from the lowest neutral shapes among 120 relaxations in the learned potential PET-MAD and in another.", "no_result": "No interstitial was found, since from every start the neutral atom came out of the layer or displaced another. In the lowest of their ends: One Cu lies 0.47 Å beyond the sheet's outer plane of atoms, in line with a site of S on the sheet's far side along the normal, with 3 S at 2.20 Å and 3 Hf at 2.88 (×2) and 2.89 Å.", "run_times": ["r²SCAN+rVV10 single point (36 atoms): 14 s on 4 vCPUs (AMD EPYC).", "r²SCAN+rVV10 rough relaxations of the search, up to eight in turn, in the DFT code, 2 runs (37 atoms): 126 to 1,414 s each on 4 vCPUs (AMD EPYC, Intel Xeon).", "relaxations with a learned potential, and not DFT (37 atoms): 11 s on one shared H100.", "relaxations with the learned potential PET-MAD, and not DFT (37 atoms): 82 s on 16 vCPUs (Intel Xeon)."]}